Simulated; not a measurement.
{"series": "Ordered monolayers: R–OH → RO* + H*; bare RuO₂(110); 3.40 molecules per nm²", "what_changes": "the tail", "about": "These values are gathered from the members' own records, and the series may have further members that aren't given here. A pair of members is compared in the methods that have both. The methods disagree on it if two put it in opposite orders, each by more than any stated margin, and it's otherwise too close to tell if one is within that margin. Signs are counted likewise. A percentage is null where the mean size is within the margin. Agreement between methods doesn't show that they're right.", "quantities": [{"quantity": "the energy of the equation, per molecule, in eV", "methods_and_checks": ["Plane-wave PAW DFT in VASP 6.6.1, at 0 K with no vibrations. rev-vdW-DF2 relaxed the structures, and r²SCAN+rVV10, optB88-vdW and BEEF-vdW are single points on those. These calculations missed our marks against measured monolayers, as their changes of work function are off by 69 to 87%, mostly too negative, and their energies are unchecked. A second, harder search of 55 random layers found a packing over 0.1 eV lower for 3 of them, by up to 0.3 eV (16%). It moved their changes of work function, which depend strongly on the packing, by about 0.14 eV (12%) on average, and by up to 1.6 eV."], "members": [{"member": "R = butyl", "note": "A run with spin in rev-vdW-DF2, on the relaxations' k-points, kept 1.0 μB a cell, which the values leave out.", "rev-vdW-DF2": -1.92, "r²SCAN+rVV10": -2.07, "optB88-vdW": -2.13, "BEEF-vdW": -1.45}, {"member": "R = phenyl", "note": "A run with spin in rev-vdW-DF2, on the relaxations' k-points, kept 0.9 μB a cell, which the values leave out.", "rev-vdW-DF2": -2.07, "r²SCAN+rVV10": -2.28, "optB88-vdW": -2.28, "BEEF-vdW": -1.49}, {"member": "R = octyl", "note": "A run with spin in rev-vdW-DF2, on the relaxations' k-points, kept 1.0 μB a cell, which the values leave out.", "rev-vdW-DF2": -2.24, "r²SCAN+rVV10": -2.39, "optB88-vdW": -2.57, "BEEF-vdW": -1.79}, {"member": "R = 1H,1H,2H,2H-perfluorodecyl", "note": "A run with spin in rev-vdW-DF2, on the relaxations' k-points, kept 1.9 μB a cell, which the values leave out.", "rev-vdW-DF2": -2.27, "r²SCAN+rVV10": -2.63, "optB88-vdW": -2.8, "BEEF-vdW": -2.06}, {"member": "R = dodecyl", "note": "A run with spin in rev-vdW-DF2, on the relaxations' k-points, kept 1.0 μB a cell, which the values leave out.", "rev-vdW-DF2": -2.58, "r²SCAN+rVV10": -2.76, "optB88-vdW": -3.05, "BEEF-vdW": -1.97}, {"member": "R = octadecyl", "note": "A run with spin in rev-vdW-DF2, on the relaxations' k-points, kept 1.0 μB a cell, which the values leave out.", "rev-vdW-DF2": -3.07, "r²SCAN+rVV10": -3.26, "optB88-vdW": -3.76, "BEEF-vdW": -2.26}], "agreement": {"margin": 0.1, "all methods": {"on_each_member's_sign": {"agree": 6, "disagree": 0}, "on_each_pair's_order": {"agree": 12, "disagree": 0, "too_close_to_tell": 3}}, "r²SCAN+rVV10 against rev-vdW-DF2": {"on_each_member's_sign": {"agree": 6, "disagree": 0}, "on_each_pair's_order": {"agree": 14, "disagree": 0, "too_close_to_tell": 1}, "mean_difference": -0.207, "mean_absolute_difference_as_percent_of_the_mean_size": 8.8, "mean_absolute_difference_in_changes_between_members_as_percent_of_their_mean_size": 17.0}, "optB88-vdW against rev-vdW-DF2": {"on_each_member's_sign": {"agree": 6, "disagree": 0}, "on_each_pair's_order": {"agree": 14, "disagree": 0, "too_close_to_tell": 1}, "mean_difference": -0.407, "mean_absolute_difference_as_percent_of_the_mean_size": 17.2, "mean_absolute_difference_in_changes_between_members_as_percent_of_their_mean_size": 47.9}, "BEEF-vdW against rev-vdW-DF2": {"on_each_member's_sign": {"agree": 6, "disagree": 0}, "on_each_pair's_order": {"agree": 12, "disagree": 0, "too_close_to_tell": 3}, "mean_difference": 0.522, "mean_absolute_difference_as_percent_of_the_mean_size": 22.1, "mean_absolute_difference_in_changes_between_members_as_percent_of_their_mean_size": 49.1}}}, {"quantity": "the change of work function, in eV", "methods_and_checks": ["Plane-wave PAW DFT in VASP 6.6.1, at 0 K with no vibrations. rev-vdW-DF2 relaxed the structures, and r²SCAN+rVV10, optB88-vdW and BEEF-vdW are single points on those. These calculations missed our marks against measured monolayers, as their changes of work function are off by 69 to 87%, mostly too negative, and their energies are unchecked. A second, harder search of 55 random layers found a packing over 0.1 eV lower for 3 of them, by up to 0.3 eV (16%). It moved their changes of work function, which depend strongly on the packing, by about 0.14 eV (12%) on average, and by up to 1.6 eV."], "members": [{"member": "R = butyl", "note": "A run with spin in rev-vdW-DF2, on the relaxations' k-points, kept 1.0 μB a cell, which the values leave out.", "rev-vdW-DF2": -0.62, "r²SCAN+rVV10": -0.52, "optB88-vdW": -0.6, "BEEF-vdW": -0.52}, {"member": "R = phenyl", "note": "A run with spin in rev-vdW-DF2, on the relaxations' k-points, kept 0.9 μB a cell, which the values leave out.", "rev-vdW-DF2": -0.85, "r²SCAN+rVV10": -0.78, "optB88-vdW": -0.86, "BEEF-vdW": -0.79}, {"member": "R = octyl", "note": "A run with spin in rev-vdW-DF2, on the relaxations' k-points, kept 1.0 μB a cell, which the values leave out.", "rev-vdW-DF2": -0.66, "r²SCAN+rVV10": -0.55, "optB88-vdW": -0.63, "BEEF-vdW": -0.55}, {"member": "R = 1H,1H,2H,2H-perfluorodecyl", "note": "A run with spin in rev-vdW-DF2, on the relaxations' k-points, kept 1.9 μB a cell, which the values leave out.", "rev-vdW-DF2": 0.47, "r²SCAN+rVV10": 0.59, "optB88-vdW": 0.5, "BEEF-vdW": 0.59}, {"member": "R = dodecyl", "note": "A run with spin in rev-vdW-DF2, on the relaxations' k-points, kept 1.0 μB a cell, which the values leave out.", "rev-vdW-DF2": -0.68, "r²SCAN+rVV10": -0.58, "optB88-vdW": -0.66, "BEEF-vdW": -0.58}, {"member": "R = octadecyl", "note": "A run with spin in rev-vdW-DF2, on the relaxations' k-points, kept 1.0 μB a cell, which the values leave out.", "rev-vdW-DF2": -0.71, "r²SCAN+rVV10": -0.6, "optB88-vdW": -0.68, "BEEF-vdW": -0.61}], "agreement": {"margin": 0.3, "all methods": {"on_each_member's_sign": {"agree": 6, "disagree": 0}, "on_each_pair's_order": {"agree": 5, "disagree": 0, "too_close_to_tell": 10}}, "r²SCAN+rVV10 against rev-vdW-DF2": {"on_each_member's_sign": {"agree": 6, "disagree": 0}, "on_each_pair's_order": {"agree": 5, "disagree": 0, "too_close_to_tell": 10}, "mean_difference": 0.102, "mean_absolute_difference_as_percent_of_the_mean_size": 15.3, "mean_absolute_difference_in_changes_between_members_as_percent_of_their_mean_size": 4.2}, "optB88-vdW against rev-vdW-DF2": {"on_each_member's_sign": {"agree": 6, "disagree": 0}, "on_each_pair's_order": {"agree": 5, "disagree": 0, "too_close_to_tell": 10}, "mean_difference": 0.02, "mean_absolute_difference_as_percent_of_the_mean_size": 3.5, "mean_absolute_difference_in_changes_between_members_as_percent_of_their_mean_size": 3.5}, "BEEF-vdW against rev-vdW-DF2": {"on_each_member's_sign": {"agree": 6, "disagree": 0}, "on_each_pair's_order": {"agree": 5, "disagree": 0, "too_close_to_tell": 10}, "mean_difference": 0.0983, "mean_absolute_difference_as_percent_of_the_mean_size": 14.8, "mean_absolute_difference_in_changes_between_members_as_percent_of_their_mean_size": 4.8}}}]}